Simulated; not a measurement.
{"title": "Electromigration barriers: the Lu vacancy in LuSi", "crystal": {"formula": "LuSi", "structure": "CrB type", "space group": "Cmcm (63)", "r²SCAN conventional cell's edges in Å, and its angles": [4.135, 10.232, 3.748, 90.0, 90.0, 90.0]}, "method": "Plane-wave PAW DFT in our DFT code, in a periodic cell of 96 sites, at the perfect crystal's lattice at 0 K, with no spin–orbit coupling or zero-point energy. The learned potential PET-MAD proposed the starting structures, and gives none of the values. Structures and vibrations are r²SCAN's, without spin, with 0.25 eV of Gaussian smearing and k-points about 0.24 Å⁻¹ apart. Energies are single points on an interpolated mesh that is three times as fine, extrapolated from 0.15 eV of smearing to none, each with a search for lower electronic and magnetic states at 0.41 Å⁻¹. PBEsol and RPBE take those structures, scaled to their own volumes of the crystal. The smooth cutoff's middle is 360 eV in r²SCAN and 360 eV in the others. Each energy is corrected to zero pressure, by r²SCAN's stress and bulk modulus.", "lab_check": "This method missed its lab check. The main method differed from the measured values of 12 energies of vacancies' formation and migration by 12% on average; 5 elements' activation energies of self-diffusion by 3% on average; 5 elements' diffusion coefficients at high temperatures by a factor of 6.9 on average (all too low); 7 tracers' activation energies in compounds by 27% on average (5 too high); and 4 tracers' diffusion coefficients in compounds by a factor of 110 on average (all too low). Those are in Al, Co, Cu, Mo, MoSi2, Ni2Si, Ni3Al, NiAl, TiAl and W, and we found no firm value for Ru, Rh or Ir. Only the compounds' tracers were outside our limits. Compounds were taken as exactly stoichiometric, though a slight excess of one element can move their energies by more than these misses.", "our_tests": "In r²SCAN, in five or six crystals of high symmetry, cells of over twice the size moved 24 single defects' formation energies by 2% on average (0.13 eV at most), and 10 vacancies' barriers by 2% (0.08 eV). One of those cells' 9 searches for an interstitial missed its lowest form, by 0.2 eV. Denser k-points moved such energies by under 1% on average, and prefactors by up to threefold. A second search, on another potential, repeated 20 of 20 defects' barriers, and VASP's single points differed on 13 by under 1% on average (0.04 eV at most). A search can still miss a lower form or route. ", "about": "As this defect travels it carries 1 Lu atom the other way. A migration barrier is the highest saddle of the lowest route found on which the defect advances without end, over the lowest form that has the same atoms, which needn't lie on that route. How much it carries depends on its number too, so the activation energy adds its formation energy, with atoms taken from or given to the bulk. That is an effective energy at 300 °C, with the chemical potentials that the bulk's single defects set at the exact composition. Rates are from classical harmonic transition-state theory, with the forms in equilibrium with each other, and are poor for barriers under about 0.15 eV. All methods use r²SCAN's vibrations of all the free atoms, in which any mode under 1.0 THz counts as that, but for a saddle's unstable one. Diffusion is that of a walk on the listed hops. A hop with no prefactor of its own takes that of r²SCAN's limiting one, and a form with no vibrations of its own takes the entropy of r²SCAN's lowest. The walk's count of parallel paths can be threefold off. The temperatures stand for a working chip, an accelerated test and the hottest step in making its wiring, at zero pressure. The current's force isn't calculated here. Lengths are in Å, volumes in Å³, charges in e and moments in μB. Bader charges are rough, and are left out where the program found their basins unstable.", "search": {"about": "The potential tried hops of near atoms of either element into an empty site, and of two in a chain where one alone fell back. The defect had to stay within about 5 Å across, with at most three further misplaced atoms or empty sites. It sought no saddle over 7 eV. r²SCAN screened the likely hops by single points, and refined the lowest routes by climbing-image elastic bands.", "on the potential": {"forms": 80, "elastic bands": 313}, "in r²SCAN": {"single points": 6, "relaxations": 1, "elastic bands": 2}}, "effective formation energy of its lowest form, eV": {"r²SCAN": 2.11, "PBEsol": 2.25, "RPBE": 1.85, "spread": "0.40 eV, or 19% of their mean size"}, "supercell": [[-8.2702, 10.2317, 0.0], [8.2702, 10.2317, 0.0], [8.2702, 0.0, -11.2452]], "perfect crystal, in r²SCAN": {"Si": {"mean Bader charge": -1.46, "mean Bader volume": 24.0}, "Lu": {"mean Bader charge": 1.46, "mean Bader volume": 15.6}}, "forms, with energies over each method's lowest": [{"form": 1, "energy, eV": {"r²SCAN": 0.0, "PBEsol": 0.0, "RPBE": 0.0}, "in r²SCAN": {"parts": [{"part": "Lu vacancy", "neighbours": {"Si": "4 at 2.83, 1 at 2.93, 2 at 3.05", "Lu": "2 at 3.38"}, "neighbours in the perfect cell": {"Si": "4 at 2.86, 1 at 2.87, 2 at 3.05", "Lu": "2 at 3.43"}, "neighbours' mean Bader charges": {"Si": -1.26, "Lu": 1.49}}], "structure": {"elements, in order": "Si48Lu47", "positions": [[-2.0678, 9.4793, -0.9368], [-2.0676, 11.0418, -2.8124], [6.2027, 9.416, -8.4476], [6.2028, 11.0422, -10.3069], [8.2714, 14.5432, -8.4311], [8.2654, 16.1551, -10.3035], [8.281, 4.3145, -8.4396], [8.2351, 5.8911, -10.3324], [2.0589, 9.424, -4.6781], [2.0675, 11.0326, -6.5597], [2.0593, 9.4165, -0.937], [2.0613, 11.0278, -2.806], [10.3293, 9.424, -8.441], [10.3312, 11.0277, -10.3134], [4.1244, 14.5458, -4.6802], [4.1306, 16.1538, -6.5577], [4.1213, 14.5505, -0.9372], [4.17, 16.1222, -2.7876], [4.1242, 4.3143, -8.4397], [4.1705, 5.891, -10.3325], [2.0761, 9.4241, -8.4412], [2.0738, 11.028, -10.3135], [4.1341, 4.3115, -4.6884], [4.1304, 5.9222, -6.5618], [4.1472, 4.3142, -0.937], [4.1398, 5.9233, -2.8159], [4.1342, 14.543, -8.4312], [4.1401, 16.1552, -10.3032], [6.2027, 9.436, -4.6824], [6.2028, 11.0466, -6.5516], [6.2026, 9.4366, -0.9371], [6.2027, 11.0463, -2.8089], [6.2028, 19.6677, -8.4368], [14.4729, 11.046, -10.3104], [0.0109, 4.3146, -4.6797], [8.275, 16.1537, -6.5576], [0.0138, 4.3184, -0.9369], [-0.0354, 5.8915, -2.7862], [0.0011, 14.543, -4.6886], [8.2748, 5.9221, -6.562], [-0.0121, 14.5463, -0.9374], [-0.005, 16.1552, -2.8164], [10.3465, 9.424, -4.678], [10.3377, 11.0327, -6.5595], [-6.1943, 9.4165, -0.9371], [2.0736, 0.7961, -2.8058], [-2.0676, 9.4158, -4.6716], [-2.0678, 11.0467, -6.5676], [-2.0676, 13.9169, -2.8222], [6.2026, 6.5446, -8.4195], [6.2028, 13.917, -10.2974], [8.2692, 11.6641, -8.433], [8.2676, 19.0302, -10.312], [0.0034, 11.6733, -8.4414], [8.256, 8.7763, -10.3197], [2.0626, 6.5497, -4.6729], [2.0675, 13.9072, -6.56], [2.0955, 6.5436, -0.9367], [2.0566, 13.9052, -2.8053], [10.3331, 6.5497, -8.4462], [10.3266, 13.9052, -10.3145], [4.1315, 11.6734, -4.6781], [4.1346, 19.0287, -6.5646], [4.1323, 11.6817, -0.9371], [-4.121, 8.7759, -2.7997], [12.4016, 11.6735, -8.4415], [4.1491, 8.7759, -10.3195], [2.0723, 6.5499, -8.4465], [10.3487, 3.6735, -10.3141], [4.136, 1.4322, -4.686], [4.1344, 8.797, -6.5546], [-4.1308, 11.673, -0.937], [4.1378, 8.7985, -2.8073], [4.1363, 11.6636, -8.433], [12.4082, 8.7987, -10.3118], [6.2026, 6.5567, -4.6893], [6.2028, 13.9077, -6.569], [-2.0676, 16.7904, -0.9372], [6.2028, 13.9592, -2.7862], [6.2028, 16.7885, -8.4302], [6.2028, 3.7275, -10.3333], [8.2736, 11.6737, -4.6777], [0.0008, 8.7969, -6.5646], [0.0027, 1.4498, -0.937], [-0.014, 8.776, -2.7997], [-0.0011, 11.6637, -4.6863], [8.2709, 8.7972, -6.5545], [-0.0042, 11.6736, -0.9373], [8.2676, 8.7986, -2.8074], [2.0723, 16.7812, -4.6733], [2.0674, 3.6758, -6.5596], [2.0396, 16.7754, -0.9374], [2.0784, 3.6735, -2.805], [6.203, 16.776, -4.7001], [6.2026, 3.6759, -6.5507]]}}}], "hops, with energies likewise": [{"hop": 1, "from form": 1, "to form": 1, "moves": ["Lu goes 3.53 Å along about ⟨212⟩, from Lu's site to Lu's site"], "saddle, eV": {"r²SCAN": 2.29, "PBEsol": 2.26, "RPBE": 2.1}, "r²SCAN Vineyard prefactor from form 1, THz": 8.9}, {"hop": 2, "from form": 1, "to form": 1, "moves": ["Lu goes 3.32 Å along about ⟨012⟩, from Lu's site to Lu's site"], "saddle, eV": {"r²SCAN": 2.98, "PBEsol": 2.94, "RPBE": 2.72}, "r²SCAN Vineyard prefactor from form 1, THz": 14.0}], "directions": {"along a": {"the hops in one period of r²SCAN's route, each in some orientation and sense": [1, 1], "limiting hop": {"r²SCAN": 1, "PBEsol": 1, "RPBE": 1}, "migration barrier, eV": {"r²SCAN": 2.29, "PBEsol": 2.26, "RPBE": 2.1, "spread": "0.19 eV, or 8% of their mean size"}, "activation energy, with its formation, eV": {"r²SCAN": 4.4, "PBEsol": 4.51, "RPBE": 3.95, "spread": "0.56 eV, or 13% of their mean size"}, "r²SCAN migration volume": 5.9, "rates": {"r²SCAN unstable mode, i THz": 2.0, "r²SCAN Vineyard prefactor from form 1, in the fixed cell, THz": 8.9, "prefactor with thermal expansion, as used, THz": 35.0, "log10 of the passages over one such saddle each way, per second, over the number of defects in the lowest form": {"100 °C": {"r²SCAN": -17.4, "PBEsol": -17.0, "RPBE": -14.8, "spread": 2.6}, "300 °C": {"r²SCAN": -6.6, "PBEsol": -6.4, "RPBE": -4.9, "spread": 1.7}, "400 °C": {"r²SCAN": -3.6, "PBEsol": -3.4, "RPBE": -2.2, "spread": 1.4}}}, "log10 of the defect's own diffusion coefficient at 300 °C, in cm²/s": {"r²SCAN": -21.7, "PBEsol": -21.4, "RPBE": -20.0}, "limiting saddle, in r²SCAN": {"moving atoms": [{"element": "Lu", "off the straight line": 0.0, "neighbours": {"Si": "2 at 2.60, 2 at 3.32, 2 at 3.53", "Lu": "2 at 3.28, 2 at 3.45"}, "Bader charge": 1.43, "Bader volume": 18.5}], "structure": {"elements, in order": "Si48Lu47", "positions": [[-2.2147, 9.7277, -1.0822], [-2.106, 11.1748, -2.9206], [6.2556, 9.341, -8.5471], [6.1707, 11.0304, -10.3253], [8.2708, 14.5261, -8.4347], [8.2785, 16.1429, -10.3009], [8.3086, 4.1728, -8.3246], [8.4172, 5.6198, -10.1629], [2.0753, 9.4301, -4.6938], [2.0849, 11.0178, -6.5665], [1.9255, 9.3852, -0.8804], [2.0619, 11.0187, -2.7979], [10.2909, 9.4503, -8.472], [10.3299, 11.0237, -10.3246], [4.1469, 14.5509, -4.656], [4.1446, 16.1476, -6.5417], [4.1431, 14.5555, -0.9206], [4.182, 16.1289, -2.7732], [4.1408, 4.3288, -8.4472], [4.2771, 5.9622, -10.3648], [2.0775, 9.4006, -8.4404], [2.0618, 11.0079, -10.3161], [4.1177, 4.3298, -4.6788], [4.1274, 5.9174, -6.5514], [4.1409, 4.3396, -0.9292], [4.1252, 5.947, -2.8048], [4.148, 14.5337, -8.4125], [4.1431, 16.1551, -10.2847], [6.1972, 9.4377, -4.6852], [6.2054, 11.0271, -6.5764], [6.1944, 9.4363, -0.9443], [6.2021, 11.0531, -2.8106], [6.198, 19.6543, -8.4434], [14.4843, 11.0363, -10.3133], [-0.0028, 4.3204, -4.6688], [8.2757, 16.1414, -6.5601], [0.032, 4.3171, -0.9198], [-0.0528, 6.0066, -2.6982], [0.0123, 14.5418, -4.6601], [8.3051, 5.9022, -6.5413], [-0.0114, 14.5428, -0.9318], [0.0047, 16.1566, -2.8018], [10.3283, 9.4317, -4.7035], [10.326, 11.0283, -6.5892], [-6.2106, 9.424, -0.9605], [2.0546, 0.8139, -2.8326], [-2.1024, 9.4454, -4.7039], [-2.0799, 11.0374, -6.585], [-2.0786, 13.9673, -2.8221], [6.224, 6.4916, -8.3563], [6.2006, 13.9047, -10.2982], [8.2548, 11.6058, -8.4844], [8.268, 19.0173, -10.3204], [0.0111, 11.6119, -8.4231], [7.2366, 7.6738, -11.2454], [2.0483, 6.5582, -4.6707], [2.106, 13.8866, -6.5144], [2.0979, 6.5408, -0.9065], [2.0701, 13.9046, -2.7825], [10.3563, 6.5583, -8.4147], [10.339, 13.8946, -10.3188], [4.1429, 11.6722, -4.6804], [4.1181, 19.0282, -6.5889], [4.134, 11.6846, -0.9264], [-4.1536, 8.7892, -2.8306], [12.4028, 11.6745, -8.4627], [4.1049, 8.8066, -10.3387], [2.0924, 6.5346, -8.4571], [10.3896, 3.6179, -10.2818], [4.0967, 1.4609, -4.7308], [4.1544, 8.7893, -6.5745], [-4.1869, 11.7296, -0.9635], [4.1103, 8.8129, -2.7881], [4.1409, 11.6442, -8.4411], [12.4169, 8.7979, -10.3148], [6.2043, 6.5611, -4.683], [6.2125, 13.893, -6.5598], [-2.0653, 16.7936, -0.9248], [6.2181, 13.9734, -2.7608], [6.2115, 16.7774, -8.4276], [6.2296, 3.7057, -10.303], [8.2604, 11.6861, -4.6854], [-0.0016, 8.7863, -6.5622], [0.002, 1.4428, -0.947], [-0.0213, 8.856, -2.8889], [0.0136, 11.6798, -4.7225], [8.2597, 8.7854, -6.5615], [-0.027, 11.6416, -0.9422], [8.2614, 8.8018, -2.8176], [2.0846, 16.7826, -4.6562], [2.0597, 3.6754, -6.5647], [2.056, 16.7813, -0.9304], [2.0617, 3.7034, -2.8041], [6.2132, 16.7938, -4.6837], [6.1891, 3.6677, -6.5227]]}}}, "along b": {"the hops in one period of r²SCAN's route, each in some orientation and sense": [2, 1], "limiting hop": {"r²SCAN": 2, "PBEsol": 2, "RPBE": 2}, "migration barrier, eV": {"r²SCAN": 2.98, "PBEsol": 2.94, "RPBE": 2.72, "spread": "0.25 eV, or 9% of their mean size"}, "activation energy, with its formation, eV": {"r²SCAN": 5.08, "PBEsol": 5.19, "RPBE": 4.57, "spread": "0.61 eV, or 12% of their mean size"}, "r²SCAN migration volume": 11.5, "rates": {"r²SCAN unstable mode, i THz": 2.5, "r²SCAN Vineyard prefactor from form 1, in the fixed cell, THz": 14.0, "modes too soft to be harmonic, which count as 1.0 THz, with a slightly unstable one negative": [0.6], "prefactor with thermal expansion, as used, THz": 190.0, "log10 of the passages over one such saddle each way, per second, over the number of defects in the lowest form": {"100 °C": {"r²SCAN": -25.9, "PBEsol": -25.4, "RPBE": -22.5, "spread": 3.4}, "300 °C": {"r²SCAN": -11.9, "PBEsol": -11.5, "RPBE": -9.7, "spread": 2.2}, "400 °C": {"r²SCAN": -8.0, "PBEsol": -7.7, "RPBE": -6.1, "spread": 1.9}}}, "log10 of the defect's own diffusion coefficient at 300 °C, in cm²/s": {"r²SCAN": -26.5, "PBEsol": -26.1, "RPBE": -24.2}, "limiting saddle, in r²SCAN": {"moving atoms": [{"element": "Lu", "off the straight line": 0.0, "neighbours": {"Si": "4 at 2.67", "Lu": "2 at 3.25"}, "Bader charge": 1.51, "Bader volume": 17.3}], "structure": {"elements, in order": "Si48Lu47", "positions": [[-2.0676, 9.4734, -0.9467], [-2.0677, 11.0517, -2.8202], [6.2028, 9.3952, -8.4634], [6.2027, 11.0263, -10.3102], [8.2484, 14.5402, -8.4058], [8.2539, 16.1476, -10.2813], [8.3009, 4.3209, -8.443], [8.2429, 5.8615, -10.3525], [2.0823, 9.4562, -4.6805], [2.0886, 11.0462, -6.5552], [2.0658, 9.4182, -0.9426], [2.0692, 11.0451, -2.8058], [10.3167, 9.4172, -8.4383], [10.3231, 11.0074, -10.3133], [4.1625, 14.6015, -4.641], [4.1044, 16.1427, -6.5502], [3.9311, 14.4192, -0.8295], [3.931, 16.2759, -2.9191], [4.1044, 4.3207, -8.4435], [4.1626, 5.8618, -10.3527], [2.0885, 9.4171, -8.4383], [2.0823, 11.0071, -10.3131], [4.1511, 4.3157, -4.7124], [4.1571, 5.923, -6.5883], [4.167, 4.3058, -0.9332], [4.1671, 5.9258, -2.8153], [4.157, 14.5403, -8.4053], [4.1511, 16.1476, -10.2813], [6.2027, 9.4369, -4.6833], [6.2028, 11.0681, -6.5302], [6.2026, 9.4116, -0.9281], [6.2027, 10.99, -2.8016], [6.2026, 19.6465, -8.422], [14.4729, 11.0107, -10.3052], [-0.0274, 4.3701, -4.641], [8.3009, 16.1424, -6.5506], [0.2052, 4.1854, -0.8271], [0.2053, 6.0463, -2.9214], [-0.0163, 14.5473, -4.7124], [8.2484, 5.9231, -6.5879], [-0.0322, 14.5375, -0.9332], [-0.0322, 16.1574, -2.8152], [10.3231, 9.4559, -4.6802], [10.3167, 11.046, -6.5552], [-6.201, 9.4182, -0.9426], [2.0658, 0.8135, -2.8058], [-2.0677, 9.4526, -4.6883], [-2.0677, 11.0485, -6.5716], [-2.0677, 13.915, -2.8308], [6.2027, 6.5396, -8.4581], [6.2025, 13.9052, -10.2874], [8.255, 11.6527, -8.433], [8.2726, 19.0202, -10.2952], [0.0152, 11.6611, -8.4329], [8.2573, 8.76, -10.3309], [2.1469, 6.5876, -4.735], [2.078, 13.9126, -6.5457], [2.118, 6.5359, -0.9242], [2.0163, 13.9269, -2.8243], [10.3273, 6.5508, -8.4477], [10.2592, 13.8762, -10.2599], [4.1481, 11.7033, -4.6627], [4.1199, 19.0339, -6.5605], [4.1433, 11.6574, -0.9328], [-4.1269, 8.8059, -2.8155], [12.3901, 11.6611, -8.4331], [4.1481, 8.7601, -10.3308], [2.078, 6.5507, -8.448], [10.417, 3.6441, -10.2586], [4.1325, 1.4431, -4.6983], [4.1505, 8.8106, -6.5607], [-4.1236, 11.6655, -0.9367], [4.1467, 8.7978, -2.8116], [4.1504, 11.6526, -8.4329], [12.4028, 8.7885, -10.2953], [6.2026, 6.5581, -4.7063], [6.2027, 13.9237, -6.5355], [-2.0677, 16.78, -0.9176], [6.2047, 15.3476, -1.8743], [6.2026, 16.7905, -8.4083], [6.2027, 3.6337, -10.2305], [8.2573, 11.7034, -4.6626], [0.0151, 8.8022, -6.5606], [-0.0082, 1.4251, -0.9327], [-0.0082, 8.8065, -2.8157], [0.0024, 11.6748, -4.6984], [8.255, 8.8106, -6.5606], [-0.0118, 11.6656, -0.9368], [8.2585, 8.7977, -2.8116], [1.9889, 16.8188, -4.7338], [2.0571, 3.6808, -6.5459], [2.0164, 16.768, -0.9242], [2.118, 3.6957, -2.8242], [6.2026, 16.8297, -4.7631], [6.2026, 3.6728, -6.5854]]}}}, "along c": {"the hops in one period of r²SCAN's route, each in some orientation and sense": [1, 1], "limiting hop": {"r²SCAN": 1, "PBEsol": 1, "RPBE": 1}, "energies and rates": "the same as along a", "log10 of the defect's own diffusion coefficient at 300 °C, in cm²/s": {"r²SCAN": -21.7, "PBEsol": -21.5, "RPBE": -20.1}}}, "for reference, copper's vacancy, calculated alike": {"migration barrier, eV": {"r²SCAN": 0.81, "PBEsol": 0.82, "RPBE": 0.69}, "activation energy, with its formation, eV": {"r²SCAN": 1.96, "PBEsol": 2.07, "RPBE": 1.68}}, "run_times": ["r²SCAN relaxation of the crystal, and its stresses in each functional, in our DFT code (4 atoms): 109 s on 16 vCPUs (AMD EPYC).", "r²SCAN relaxation in our DFT code, 2 runs (95 to 96 atoms): 16 to 76 s each on 16 vCPUs (AMD EPYC).", "r²SCAN single point, with a search for lower electronic states, in our DFT code (96 atoms): 288 s on 16 vCPUs (AMD EPYC).", "PBEsol single point, with a search for lower electronic states, in our DFT code (96 atoms): 159 s on 16 vCPUs (AMD EPYC).", "RPBE single point, with a search for lower electronic states, in our DFT code (96 atoms): 183 s on 16 vCPUs (AMD EPYC).", "r²SCAN vibrations in our DFT code, 5 runs (95 to 96 atoms): 13 to 340 s each on one H200.", "search for forms and paths on a learned potential (95 atoms): 2,791 s on 16 vCPUs (AMD EPYC).", "r²SCAN single points on proposed structures in our DFT code (95 atoms): 257 s on 16 vCPUs (AMD EPYC).", "r²SCAN climbing-image elastic band in our DFT code, 2 runs (95 atoms): 27 to 34 s each on one H200.", "r²SCAN single point, with a search for lower electronic states, in our DFT code, 3 runs (95 atoms): 16 to 23 s each on one H200.", "PBEsol single point, with a search for lower electronic states, in our DFT code, 3 runs (95 atoms): 12 to 17 s each on one H200.", "RPBE single point, with a search for lower electronic states, in our DFT code, 3 runs (95 atoms): 13 to 19 s each on one H200."]}